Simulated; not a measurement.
{"material": "perovskite SrTiO₃ with 4 La for Sr and 4 Al for Ti in 8 formula units, with its cations in a quasi-random order, stress-free", "wanted": "its energy against competing phases", "series": ["perovskite SrTiO₃ with n times 1 La for Sr and 1 Al for Ti, with its cations in a quasi-random order, stress-free: the share changes", "perovskite SrTiO₃ with 4 M for Sr and 4 Al for Ti in 8 formula units, with its cations in a quasi-random order, stress-free: M changes", "perovskite SrTiO₃ with 4 La for Sr and 4 M for Ti in 8 formula units, with its cations in a quasi-random order, stress-free: M changes", "perovskite SrTiO₃ with 4 La for Sr in 8 formula units, made neutral, with its cations in a quasi-random order, stress-free: what makes it neutral changes", "perovskite ATiO₃ with 4 La for A and 4 Al for Ti in 8 formula units, with its cations in a quasi-random order, stress-free: A changes"], "method": "Plane-wave PAW DFT in VASP 6.6.1 (a patched build, r10), at 0 K and without spin, in a neutral periodic cell, Sr₄La₄Ti₄Al₄O₂₄. It has a cutoff of 600 eV, mostly the GW potentials, a correction for Pulay stress, and 8 k-points, moved a quarter of a step off Γ. Its cations' order is the one in that cell whose pair correlations are nearest to a random alloy's. The learned potential PET-MAD searched for distortions from 34 shaken starts, and PBEsol relaxed its lowest 3 minima and went on from the lowest. As the cell repeats, its added La and Al atoms form an endless network of sites under 4 Å apart. Each functional relaxed the atoms and the lattice itself, and went on downhill wherever a vibration at Γ was unstable, alone or with a strain, whose stiffness was taken from the learned potential. So only distortions with this cell's period were tried. Each other phase has its own search and relaxations, in a cell and on a k-mesh of its own. HSE06's energies are for the r²SCAN+rVV10 structures, as PBEsol's on a fine k-mesh plus the hybrid's change from it on a coarse one.", "definitions": "A formula unit is that of the undoped host, SrTiO₃, with its share of any added or missing atoms. Energies have no zero-point or thermal part, and no surfaces. A cell's framework is the bonds of the cations on Ti's sites, up to 1.3 times each one's mean length. The cell counts as its phase while it keeps most of the ideal framework's bonds, gains few others, and keeps roughly its shape, so it may be tilted, distorted, or rebuilt around a dopant. Coordinations are Hoppe's effective ones. Other compounds of these elements, which weren't tried, may lie lower.", "known_errors": ["These energies have no check against measurements for such oxides.", "In four cases, finer k-meshes moved these energies by up to 1.5 meV per formula unit (6% of that difference), and HSE06's by up to 4 meV (1% of that one).", "A doped cell is one arrangement, and not an average over them. So the arrangement, and the cell's shape, can decide the sign of a change, and of a trend with the share.", "The learned potential slightly favours polar forms. Of the first 135 cells that were searched again from another seed, two ended lower, by 1 and 4 meV per formula unit. "], "a_formula_unit_could_split_into": {"perovskite SrTiO₃": 0.5, "perovskite LaAlO₃": 0.5}, "its energy over the compounds into which it could split, in meV per formula unit": {"r²SCAN+rVV10": 65.3, "PBEsol": 50.0, "LDA": 47.5, "HSE06": 63.1, "methods_agree_on_the_sign": "yes"}, "each_phase_in_r²SCAN+rVV10": {"perovskite": {"space_group": "Cc", "a_b_c_A": [3.847, 3.847, 3.827], "volume_per_formula_unit_A3": 56.64, "mean_bond_A_and_coordination": {"Sr": [2.705, 11.2], "La": [2.648, 10.9], "Ti": [1.939, 6.0], "Al": [1.918, 6.0]}, "framework's_bonds": {"ideal": 48, "lost": 0, "new": 0}, "largest_shift_from_an_ideal_site_A": 0.33, "HSE06_gap_eV": 3.91}, "perovskite SrTiO₃": {"space_group": "Cc", "a_b_c_A": [3.899, 3.899, 3.894], "volume_per_formula_unit_A3": 59.2, "mean_bond_A_and_coordination": {"Sr": [2.743, 11.7], "Ti": [1.949, 5.9]}, "framework's_bonds": {"ideal": 24, "lost": 0, "new": 0}, "largest_shift_from_an_ideal_site_A": 0.13, "HSE06_gap_eV": 3.49}, "perovskite LaAlO₃": {"space_group": "Imma", "a_b_c_A": [3.784, 3.775, 3.784], "volume_per_formula_unit_A3": 54.04, "mean_bond_A_and_coordination": {"La": [2.65, 11.4], "Al": [1.896, 6.0]}, "framework's_bonds": {"ideal": 24, "lost": 0, "new": 0}, "largest_shift_from_an_ideal_site_A": 0.18, "HSE06_gap_eV": 5.15}}, "run_times": ["a search with the learned potential PET-MAD, 3 runs (20 to 40 atoms): 97 to 225 s each on 16 vCPUs (AMD EPYC).", "PBEsol relaxation in VASP, 4 runs (40 atoms): 377 to 532 s each on 32 vCPUs (AMD EPYC).", "PBEsol forces on displaced atoms in VASP, 7 runs (40 atoms): 927 to 1,996 s each on 32 vCPUs (AMD EPYC, Intel Xeon).", "r²SCAN+rVV10 relaxation in VASP (40 atoms): 2,257 s on 32 vCPUs (AMD EPYC).", "PBEsol permittivity and Born charges by perturbation theory in VASP, 2 runs (40 atoms): 1,241 to 2,251 s each on 32 vCPUs (AMD EPYC).", "r²SCAN+rVV10 forces on displaced atoms in VASP, 5 runs (40 atoms): 648 to 981 s each on 32 vCPUs (AMD EPYC, Intel Xeon).", "r²SCAN+rVV10 relaxation under constant forces in VASP, 2 runs (40 atoms): 1,037 to 1,335 s each on 32 vCPUs (AMD EPYC).", "r²SCAN+rVV10 levels on a fine mesh in VASP (40 atoms): 562 s on 32 vCPUs (Intel Xeon).", "PBEsol relaxation under constant forces in VASP, 2 runs (40 atoms): 319 to 341 s each on 32 vCPUs (AMD EPYC).", "PBEsol levels on a fine mesh in VASP, 2 runs (40 atoms): 308 to 598 s each on 32 vCPUs (AMD EPYC, Intel Xeon).", "LDA relaxation in VASP (40 atoms): 347 s on 32 vCPUs (Intel Xeon).", "LDA forces on displaced atoms in VASP, 2 runs (40 atoms): 451 to 1,410 s each on 32 vCPUs (AMD EPYC).", "LDA permittivity and Born charges by perturbation theory in VASP (40 atoms): 2,196 s on 32 vCPUs (Intel Xeon).", "LDA relaxation under constant forces in VASP, 2 runs (40 atoms): 247 to 304 s each on 32 vCPUs (AMD EPYC).", "LDA levels on a fine mesh in VASP (40 atoms): 532 s on 32 vCPUs (AMD EPYC).", "HSE06 single point in VASP, 3 runs (20 to 40 atoms): 255 to 863 s each on 32 vCPUs (AMD EPYC).", "dielectric-dependent hybrid single point in VASP (40 atoms): 649 s on 32 vCPUs (Intel Xeon).", "PBEsol relaxation in VASP, 6 runs (20 atoms): 97 to 380 s each on 16 vCPUs (AMD EPYC, Intel Xeon).", "PBEsol forces on displaced atoms in VASP, 4 runs (20 atoms): 868 to 1,289 s each on 16 vCPUs (AMD EPYC, Intel Xeon).", "r²SCAN+rVV10 relaxation in VASP, 3 runs (20 atoms): 293 to 1,237 s each on 16 vCPUs (AMD EPYC).", "PBEsol permittivity and Born charges by perturbation theory in VASP, 2 runs (20 atoms): 805 to 1,308 s each on 16 vCPUs (AMD EPYC).", "r²SCAN+rVV10 forces on displaced atoms in VASP, 5 runs (20 atoms): 537 to 840 s each on 16 vCPUs (AMD EPYC).", "LDA relaxation in VASP, 2 runs (20 atoms): 229 to 856 s each on 16 vCPUs (AMD EPYC).", "LDA forces on displaced atoms in VASP, 3 runs (20 atoms): 135 to 360 s each on 16 vCPUs (AMD EPYC).", "PBEsol levels on a fine mesh in VASP, 2 runs (20 atoms): 130 to 176 s each on 16 vCPUs (AMD EPYC)."]}